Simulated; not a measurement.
{"material": "P6₃mc InN(11-20) on I4₁/amd NbBO₄(100)", "family": "junctions of semiconductors and insulators", "design": {"substrate": "NbBO4", "film": "InN", "fit": 1}, "method": "One abrupt interface between two stoichiometric slabs in vacuum, at 0 K, with the film strained to the substrate. Indices are on the axes of each space group's standard setting. Each crystal was relaxed beforehand in r²SCAN+rVV10 in VASP. The learned potential PET-MAD ranked its faces and endings, and with D3 chose the arrangement, and but for magnetic metals and some other magnets set the film's thinning and inner displacements and each slab's far face, which DFT holds as they are. r²SCAN+rVV10 in our DFT code (PAW, 480 eV, dipole correction) relaxed up to 6 Å on each side of the interface, and the same atoms of each slab alone, for up to three pairs of endings. The values are those of the pair with the highest work of separation less the cost of its two cuts, which is the potential's less what the bare slabs gain in DFT. Band edges are those of the unstrained bulk crystals in HSE06, plus any spin–orbit shift from r²SCAN in VASP, lined up by the atoms' potentials in each slab's middle, and followed to the interface along any field there.", "check_against_measurements": {"summary": "The valence offsets were compared with published measurements on 103 pairs, whatever face was measured, and the conduction offsets on 40, many of them derived from measured gaps. They were 0.91 and 0.93 eV off (root mean square). Half of the valence offsets were within 0.38 eV, but 19 missed by over 1 eV, and the worst by 3.9 eV. Sorted afterwards, those with a face that is said to be made neutral by a partly filled plane, or with a warning of a field, did no better than predicting no change, and those with a gap of over 6 eV were about 1.2 eV off. The work and the dipole are unchecked. About a fifth of the library was added after this comparison: most of its magnets, ordered alloys and semimetals, every crystal of over 24 atoms, and those with Pr, Nd or a noble gas.", "properties": {"valence offset": {"bar": "missed, with a mean error in a change of 0.92 eV, against a bar of 0.35 and 1.76 for predicting no change", "least_change_taken_as_resolved": "0.95 eV"}, "conduction offset": {"bar": "missed, with a mean error in a change of 0.70 eV, against a bar of 0.35 and 1.42 for predicting no change", "least_change_taken_as_resolved": "0.95 eV"}}}, "warnings": ["Nothing tests how far the two crystals would react in time, or whether this interface could be grown. Other faces, endings or oxygen contents can give very different values."], "caution": "Some of these results are doubtful; see the notes after them.", "substrate": {"formula": "NbBO4", "space_group": "I4_1/amd", "lattice_lengths_A": [6.216, 6.216, 5.482], "face": "(100)", "cells_in_the_ending": 1, "outer_planes_before_relaxing": "O₂, Nb₂B₂O₄ at 1.1 Å, O₂ at 2.2 Å", "on_the_relaxed_bare_face": "each element's outermost atom lies at a depth of 0.0 Å for O, 1.0 Å for B and 1.1 Å for Nb", "hse06_gap_eV": 4.3, "r2scan_rvv10_gap_without_spin_orbit_coupling_eV": 3.18, "spin_orbit_coupling_included": true, "bare_ionisation_energy_eV": 8.84, "bare_electron_affinity_eV": 4.53}, "film": {"formula": "InN", "space_group": "P6_3mc", "lattice_lengths_A": [3.54, 3.54, 5.723], "face": "(11-20)", "cells_in_the_ending": 1, "outer_planes_before_relaxing": "In₂N₂, In₂N₂ at 1.8 Å", "on_the_relaxed_bare_face": "each element's outermost atom lies at a depth of 0.0 Å for N and 0.2 Å for In", "note": "The lattice lengths are the unstrained crystal's, and the bare levels the strained film's.", "hse06_gap_eV": 0.68, "r2scan_rvv10_gap_without_spin_orbit_coupling_eV": 0.04, "spin_orbit_coupling_included": true, "bare_ionisation_energy_eV": 5.91, "bare_electron_affinity_eV": 5.22}, "fit": "1 cell of InN(11-20) on 1 of NbBO₄(100), with [0001] along [001], in 34.1 Å² and 124 atoms; the film is strained by +1.4% and −4.2% in the plane and +1.2% along its normal", "values": {"valence_offset_eV": 2.06, "conduction_offset_eV": -1.56, "work_of_separation_J_per_m2": 1.07, "shortest_distance_across_A": 2.09, "interface_dipole_eV": -0.87, "alignment": "straddling (type I), with the lower conduction edge in InN and the higher valence edge in InN"}, "standard_errors": {}, "definitions": {"valence_offset_eV": "The film's valence edge less the substrate's.", "conduction_offset_eV": "The film's conduction edge less the substrate's.", "work_of_separation_J_per_m2": "The energy to part the interface into two relaxed slabs, with the film still strained.", "shortest_distance_across_A": "The shortest distance between an atom of the substrate and one of the film.", "interface_dipole_eV": "How far joining raises the film's levels against the substrate's, from where a common vacuum level puts them."}, "search": ["the learned potential PET-MAD, with D3's dispersion, relaxed 32 placings, and has a work of separation of 0.96 J/m² for this one", "NbBO₄ ends, before relaxing and in one cell of its face, in O₂, Nb₂B₂O₄ at 1.1 Å, O₂ at 2.2 Å", "InN ends, before relaxing and in one cell of its face, in In₂N₂, In₂N₂ at 1.8 Å"], "other_endings": [], "bonding": "shortest distance across 2.09 Å (In–O, the film's atom first); contacts within 1.17 times their covalent radii and 0.7 Å of both atoms' shortest: In–O 5.9 per nm² at 2.09–2.42 Å, N–Nb 2.9 per nm² at 2.13 Å", "structure": {"cell_A": [[5.482, 0.0, 0.0], [0.0, 6.216, 0.0], [0.0, 0.0, 56.0]], "symbols": "O O Nb Nb B B O O O O O O O O Nb Nb B B O O O O O O O O Nb Nb B B O O O O O O O O Nb Nb B B O O O O O O O O Nb Nb B B O O O O O O O O Nb Nb B B O O O O O O In In N N In In N N In In N N In In N N In In N N In In N N In In N N In In N N In In N N In In N N In In N N In In N N In In N N", "substrate_atoms": 72, "positions_from_the_learned_potential_A": [[4.4, 3.11, 7.58], [5.2, 0.0, 7.58], [1.28, 6.21, 8.7], [2.83, 3.11, 8.7], [5.46, 3.1, 8.55], [4.13, 6.21, 8.55], [0.99, 2.02, 8.53], [3.12, 1.08, 8.53], [0.99, 4.19, 8.53], [3.12, 5.13, 8.53], [5.02, 6.21, 9.8], [4.58, 3.11, 9.81], [1.77, 6.21, 10.66], [2.35, 3.11, 10.66], [4.12, 3.11, 11.78], [5.47, 0.0, 11.78], [2.74, 6.22, 11.78], [1.38, 3.11, 11.78], [3.69, 5.1, 11.79], [0.42, 4.22, 11.79], [3.69, 1.11, 11.79], [0.42, 2.0, 11.79], [2.33, 3.11, 12.89], [1.78, 0.0, 12.89], [4.52, 3.11, 13.78], [5.07, 0.0, 13.78], [1.37, 0.0, 14.89], [2.74, 3.11, 14.89], [0.0, 3.11, 14.89], [4.11, 0.0, 14.89], [0.96, 2.0, 14.89], [3.15, 1.11, 14.89], [0.96, 4.22, 14.89], [3.15, 5.11, 14.89], [5.07, 0.0, 16.0], [4.52, 3.11, 16.0], [1.78, 0.0, 16.88], [2.33, 3.11, 16.88], [4.11, 3.11, 17.99], [0.0, 0.0, 17.99], [2.74, 0.0, 17.99], [1.37, 3.11, 17.99], [3.7, 5.11, 17.99], [0.41, 4.22, 17.99], [3.7, 1.11, 17.99], [0.41, 2.0, 17.99], [2.33, 3.11, 19.11], [1.78, 0.0, 19.11], [4.52, 3.11, 19.99], [5.07, 0.0, 19.99], [1.38, 6.21, 21.08], [2.74, 3.11, 21.11], [5.45, 3.11, 21.14], [4.09, 6.21, 21.06], [0.94, 1.99, 21.16], [3.16, 1.11, 21.1], [0.94, 4.22, 21.11], [3.15, 5.11, 21.04], [5.04, 6.16, 22.21], [4.47, 3.15, 22.23], [1.83, 6.12, 23.08], [2.3, 3.19, 23.11], [4.0, 3.06, 24.38], [5.48, 6.21, 24.11], [2.61, 0.04, 24.33], [1.29, 3.09, 24.14], [3.63, 5.15, 24.65], [0.31, 4.21, 24.26], [3.65, 1.08, 24.28], [0.3, 2.01, 24.07], [2.15, 2.95, 25.27], [1.53, 0.16, 25.28], [0.89, 3.34, 48.17], [3.63, 5.04, 48.16], [4.34, 3.1, 48.42], [1.6, 5.28, 48.42], [1.01, 0.06, 46.62], [3.75, 2.1, 46.63], [4.34, 0.05, 46.58], [1.6, 2.12, 46.58], [1.0, 3.17, 44.77], [3.74, 5.22, 44.77], [4.33, 3.15, 44.81], [1.59, 5.24, 44.81], [1.01, 0.05, 43.01], [3.75, 2.12, 43.01], [4.34, 0.05, 43.01], [1.6, 2.12, 43.01], [1.01, 3.16, 41.21], [3.75, 5.23, 41.21], [4.34, 3.16, 41.21], [1.6, 5.23, 41.21], [1.01, 0.05, 39.42], [3.75, 2.12, 39.42], [4.34, 0.05, 39.42], [1.6, 2.12, 39.42], [1.01, 3.16, 37.63], [3.75, 5.23, 37.63], [4.34, 3.16, 37.63], [1.6, 5.23, 37.63], [1.01, 0.05, 35.84], [3.75, 2.12, 35.84], [4.34, 0.05, 35.84], [1.6, 2.12, 35.84], [1.01, 3.16, 34.05], [3.75, 5.23, 34.04], [4.34, 3.16, 34.04], [1.6, 5.23, 34.05], [1.01, 0.05, 32.25], [3.75, 2.12, 32.25], [4.34, 0.05, 32.25], [1.6, 2.12, 32.25], [1.02, 3.12, 30.44], [3.75, 5.19, 30.47], [4.35, 3.11, 30.36], [1.62, 5.16, 30.59], [1.02, 6.18, 28.8], [3.75, 2.05, 28.54], [4.38, 0.01, 28.63], [1.63, 1.97, 28.73], [0.99, 3.01, 27.02], [3.71, 4.98, 27.05], [4.42, 2.99, 26.51], [1.76, 4.81, 27.52]], "relaxed_positions_A": [[4.4, 3.11, 7.58], [5.2, 0.0, 7.58], [1.28, 6.21, 8.7], [2.83, 3.11, 8.7], [5.46, 3.1, 8.55], [4.13, 6.21, 8.55], [0.99, 2.02, 8.53], [3.12, 1.08, 8.53], [0.99, 4.19, 8.53], [3.12, 5.13, 8.53], [5.02, 6.21, 9.8], [4.58, 3.11, 9.81], [1.77, 6.21, 10.66], [2.35, 3.11, 10.66], [4.12, 3.11, 11.78], [5.47, 0.0, 11.78], [2.74, 6.22, 11.78], [1.38, 3.11, 11.78], [3.69, 5.1, 11.79], [0.42, 4.22, 11.79], [3.69, 1.11, 11.79], [0.42, 2.0, 11.79], [2.33, 3.11, 12.89], [1.78, 0.0, 12.89], [4.52, 3.11, 13.78], [5.07, 0.0, 13.78], [1.37, 0.0, 14.89], [2.74, 3.11, 14.89], [0.0, 3.11, 14.89], [4.11, 0.0, 14.89], [0.96, 2.0, 14.89], [3.15, 1.11, 14.89], [0.96, 4.22, 14.89], [3.15, 5.11, 14.89], [5.07, 0.0, 16.0], [4.52, 3.11, 16.0], [1.78, 0.0, 16.88], [2.33, 3.11, 16.88], [4.11, 3.11, 17.99], [0.0, 0.0, 17.99], [2.74, 0.0, 17.99], [1.37, 3.11, 17.99], [3.7, 5.11, 17.99], [0.41, 4.22, 17.99], [3.7, 1.11, 17.99], [0.41, 2.0, 17.99], [2.33, 3.11, 19.11], [1.78, 0.0, 19.11], [4.52, 3.11, 19.99], [5.07, 0.0, 19.99], [1.38, 6.21, 21.09], [2.75, 3.11, 21.12], [5.45, 3.11, 21.14], [4.09, 6.21, 21.07], [0.94, 1.99, 21.16], [3.16, 1.11, 21.11], [0.95, 4.22, 21.11], [3.15, 5.11, 21.05], [5.05, 6.16, 22.21], [4.47, 3.16, 22.22], [1.82, 6.12, 23.09], [2.31, 3.2, 23.12], [4.0, 3.06, 24.41], [5.47, 6.22, 24.12], [2.62, 0.04, 24.33], [1.28, 3.1, 24.14], [3.63, 5.17, 24.66], [0.3, 4.22, 24.27], [3.65, 1.08, 24.27], [0.29, 2.02, 24.07], [2.13, 2.96, 25.28], [1.52, 0.17, 25.27], [0.88, 3.34, 48.19], [3.62, 5.04, 48.18], [4.33, 3.1, 48.44], [1.59, 5.28, 48.44], [1.0, 0.07, 46.64], [3.74, 2.11, 46.64], [4.33, 0.05, 46.59], [1.59, 2.12, 46.6], [0.99, 3.17, 44.79], [3.73, 5.22, 44.79], [4.32, 3.15, 44.82], [1.58, 5.24, 44.82], [1.0, 0.05, 43.03], [3.74, 2.12, 43.02], [4.33, 0.05, 43.02], [1.59, 2.12, 43.03], [1.0, 3.16, 41.23], [3.74, 5.23, 41.23], [4.33, 3.16, 41.23], [1.59, 5.23, 41.23], [1.0, 0.05, 39.44], [3.74, 2.12, 39.44], [4.33, 0.05, 39.44], [1.59, 2.12, 39.44], [1.0, 3.16, 37.65], [3.74, 5.23, 37.65], [4.33, 3.16, 37.65], [1.59, 5.23, 37.65], [1.0, 0.05, 35.86], [3.74, 2.12, 35.85], [4.33, 0.05, 35.85], [1.59, 2.12, 35.86], [1.0, 3.16, 34.06], [3.74, 5.23, 34.06], [4.33, 3.16, 34.06], [1.59, 5.23, 34.06], [1.0, 0.05, 32.27], [3.74, 2.12, 32.27], [4.33, 0.05, 32.27], [1.59, 2.12, 32.27], [1.02, 3.12, 30.46], [3.73, 5.19, 30.49], [4.33, 3.1, 30.36], [1.61, 5.15, 30.62], [1.0, 6.16, 28.82], [3.72, 2.05, 28.55], [4.35, 0.0, 28.65], [1.61, 1.95, 28.75], [0.96, 2.99, 27.02], [3.66, 4.97, 27.07], [4.39, 2.98, 26.5], [1.7, 4.81, 27.51]], "largest_force_eV_per_A": 0.021}, "notes_on_the_results": {"warnings": ["r²SCAN all but closes InN's gap, so its edges are less sure."]}, "run_times": ["structure search with the learned potential PET-MAD and D3 (124 atoms): 381 s on 16 vCPUs (AMD EPYC).", "r²SCAN+rVV10 potentials and edges of a bulk crystal in our DFT code, 2 runs (4 to 12 atoms): 4 to 6 s each on 16 vCPUs (AMD EPYC).", "HSE06 band edges of a bulk crystal in our DFT code, 2 runs (4 to 12 atoms): 6 to 11 s each on 16 vCPUs (AMD EPYC).", "r²SCAN+rVV10 relaxation of a slab in our DFT code, 3 runs (52 to 124 atoms): 83 to 494 s each on 16 vCPUs (Intel Xeon).", "r²SCAN+rVV10 single point of a slab in our DFT code, 3 runs (52 to 124 atoms): 21 to 121 s each on 16 vCPUs (AMD EPYC, Intel Xeon)."]}